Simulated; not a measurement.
{"formula": "HfVSb", "space_group": "I4/mmm", "property": "magnetic ground state among collinear orders", "method": {"name": "r²SCAN", "program": "dft", "known_error": "On metals of V to Ni other than oxides and halides in our tests, it told rightly whether a magnet has a net moment or is an antiferromagnet in 82 of 96, made strong magnets' net moments 14% too large on average, and gave moments to 13 of 22 that have no magnetic order. Its competing phases and elements may have used any of our builds. Put on one zero, their energies agreed within 0.13 meV per atom in nine of ten, but about one magnetic run in fifty ended in another state."}, "notes": ["The moments are spins alone, and a site's is that within a sphere whose radius is about 0.4 of its atom's shortest bond.", "The values with spin–orbit coupling rest on a further run, with no atom moved and the spins started along c. All the others leave it out.", "Plain r²SCAN's moments in the antiferromagnetic metals that we tested were about right where the measured ones are large, but 1 to 2 μB too high where those are about 2 μB or less. Plain r²SCAN also gives moments, small or large, to many metals that have no magnetic order."], "caution": "Some of these results are doubtful; see the notes after them.", "values": {"magnetic_order": "antiferromagnetic", "kind_of_order_is_decided_in_this_method": true, "net_moment_μB_per_formula_unit": 0.0, "site_moments_μB": {"V": [1.22, -1.22]}, "with_spin_orbit": {"sizes_of_spin_moments_μB": {"V": 1.22}}, "without_it_on_the_same_k_points": {"sizes_of_spin_moments_μB": {"V": 1.22}}, "list_of_orders": [{"order": "the ground state's order (spins opposed in all of the V–V pairs at 2.85 Å and all at 7.13 Å)", "energy_meV_per_magnetic_atom": -55}, {"order": "spins opposed in all of the V–V pairs at 2.85 Å and none at 7.13 Å", "energy_meV_per_magnetic_atom": -47}, {"order": "no moments", "energy_meV_per_magnetic_atom": 0}]}, "structure": {"cell": {"a": 4.031, "c": 14.268}, "sites": [["Hf", "4e", 0, 0, 0.1636], ["V", "4c", 0, 0.5, 0], ["Sb", "4e", 0, 0, 0.367]], "relaxed_in": "r²SCAN", "starting_structure": "a guess, made by putting other elements into a structure that a learned potential had relaxed, and scaling its cell"}, "ground_state": {"method": "r²SCAN", "program": "dft", "energy_above_hull_meV_per_atom": 12}, "notes_on_the_results": {"notes": ["By their coarse meshes of k-points, the list's energies can be several meV off.", "Spins are opposed in all of the V–V pairs at 2.85 Å and in none at 4.03 Å. The spins form alternating (101) layers, 1.9 Å apart. Only some starts reach its moments, and DFT often gives such a metal moments that the real one lacks, so this one's may not be real.", "This is the lowest state found from 17 collinear starts. The list's distances and energies, per V, are from rougher runs with fewer k-points, on one structure close to the final one. With the two compared states relaxed and with the full k-points, this state lies 37 meV per V below the state without moments."]}}